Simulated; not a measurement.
{"series": "Ordered monolayers: R = benzyl; bare rutile TiO₂(110); 3.49 molecules per nm²", "what_changes": "the head", "about": "These values are gathered from the members' own records, and the series may have further members that aren't given here. A pair of members is compared in the methods that have both. The methods disagree on it if two put it in opposite orders, each by more than any stated margin, and it's otherwise too close to tell if one is within that margin. Signs are counted likewise. A percentage is null where the mean size is within the margin. Agreement between methods doesn't show that they're right.", "quantities": [{"quantity": "the energy of the equation, per molecule, in eV", "methods_and_checks": ["Plane-wave PAW DFT in VASP 6.6.1, at 0 K with no vibrations. rev-vdW-DF2 relaxed the structures, and r²SCAN+rVV10, optB88-vdW and BEEF-vdW are single points on those. These calculations missed our marks against measured monolayers, as their changes of work function are off by 69 to 87%, mostly too negative, and their energies are unchecked. A second, harder search of 55 random layers found a packing over 0.1 eV lower for 3 of them, by up to 0.3 eV (16%). It moved their changes of work function, which depend strongly on the packing, by about 0.14 eV (12%) on average, and by up to 1.6 eV."], "members": [{"member": "R–COOH → RCOO* + H*", "rev-vdW-DF2": -2.01, "r²SCAN+rVV10": -2.24, "optB88-vdW": -2.3, "BEEF-vdW": -1.45}, {"member": "R–PO(OH)₂ → RPO₃H* + H*", "note": "Protons moved as it relaxed. In each cell the molecules have given 1 to the face, where by the equation they give 2. The values are of the relaxed structure.", "rev-vdW-DF2": -2.64, "r²SCAN+rVV10": -2.92, "optB88-vdW": -2.96, "BEEF-vdW": -1.93}, {"member": "R–SH → RS* + H*", "note": "Protons moved as it relaxed. In each cell the molecules have given 1 to the face, where by the equation they give 2. The values are of the relaxed structure.", "rev-vdW-DF2": -1.27, "r²SCAN+rVV10": -1.4, "optB88-vdW": -1.49, "BEEF-vdW": -0.82}], "agreement": {"margin": 0.1, "all methods": {"on_each_member's_sign": {"agree": 3, "disagree": 0}, "on_each_pair's_order": {"agree": 3, "disagree": 0}}, "r²SCAN+rVV10 against rev-vdW-DF2": {"on_each_member's_sign": {"agree": 3, "disagree": 0}, "on_each_pair's_order": {"agree": 3, "disagree": 0}, "mean_difference": -0.213, "mean_absolute_difference_as_percent_of_the_mean_size": 10.8, "mean_absolute_difference_in_changes_between_members_as_percent_of_their_mean_size": 10.9}, "optB88-vdW against rev-vdW-DF2": {"on_each_member's_sign": {"agree": 3, "disagree": 0}, "on_each_pair's_order": {"agree": 3, "disagree": 0}, "mean_difference": -0.277, "mean_absolute_difference_as_percent_of_the_mean_size": 14.0, "mean_absolute_difference_in_changes_between_members_as_percent_of_their_mean_size": 7.3}, "BEEF-vdW against rev-vdW-DF2": {"on_each_member's_sign": {"agree": 3, "disagree": 0}, "on_each_pair's_order": {"agree": 3, "disagree": 0}, "mean_difference": 0.573, "mean_absolute_difference_as_percent_of_the_mean_size": 29.1, "mean_absolute_difference_in_changes_between_members_as_percent_of_their_mean_size": 19.0}}}, {"quantity": "the change of work function, in eV", "methods_and_checks": ["Plane-wave PAW DFT in VASP 6.6.1, at 0 K with no vibrations. rev-vdW-DF2 relaxed the structures, and r²SCAN+rVV10, optB88-vdW and BEEF-vdW are single points on those. These calculations missed our marks against measured monolayers, as their changes of work function are off by 69 to 87%, mostly too negative, and their energies are unchecked. A second, harder search of 55 random layers found a packing over 0.1 eV lower for 3 of them, by up to 0.3 eV (16%). It moved their changes of work function, which depend strongly on the packing, by about 0.14 eV (12%) on average, and by up to 1.6 eV."], "members": [{"member": "R–COOH → RCOO* + H*", "rev-vdW-DF2": -1.01, "r²SCAN+rVV10": -1.01, "optB88-vdW": -1.0, "BEEF-vdW": -0.91}, {"member": "R–PO(OH)₂ → RPO₃H* + H*", "note": "Protons moved as it relaxed. In each cell the molecules have given 1 to the face, where by the equation they give 2. The values are of the relaxed structure.", "rev-vdW-DF2": -1.5, "r²SCAN+rVV10": -1.52, "optB88-vdW": -1.5, "BEEF-vdW": -1.44}, {"member": "R–SH → RS* + H*", "note": "Protons moved as it relaxed. In each cell the molecules have given 1 to the face, where by the equation they give 2. The values are of the relaxed structure.", "rev-vdW-DF2": -1.22, "r²SCAN+rVV10": -1.21, "optB88-vdW": -1.22, "BEEF-vdW": -1.15}], "agreement": {"margin": 0.3, "all methods": {"on_each_member's_sign": {"agree": 3, "disagree": 0}, "on_each_pair's_order": {"agree": 1, "disagree": 0, "too_close_to_tell": 2}}, "r²SCAN+rVV10 against rev-vdW-DF2": {"on_each_member's_sign": {"agree": 3, "disagree": 0}, "on_each_pair's_order": {"agree": 1, "disagree": 0, "too_close_to_tell": 2}, "mean_difference": -0.00333, "mean_absolute_difference_as_percent_of_the_mean_size": 0.8, "mean_absolute_difference_in_changes_between_members_as_percent_of_their_mean_size": 6.1}, "optB88-vdW against rev-vdW-DF2": {"on_each_member's_sign": {"agree": 3, "disagree": 0}, "on_each_pair's_order": {"agree": 1, "disagree": 0, "too_close_to_tell": 2}, "mean_difference": 0.00333, "mean_absolute_difference_as_percent_of_the_mean_size": 0.3, "mean_absolute_difference_in_changes_between_members_as_percent_of_their_mean_size": 2.0}, "BEEF-vdW against rev-vdW-DF2": {"on_each_member's_sign": {"agree": 3, "disagree": 0}, "on_each_pair's_order": {"agree": 1, "disagree": 0, "too_close_to_tell": 2}, "mean_difference": 0.0767, "mean_absolute_difference_as_percent_of_the_mean_size": 6.2, "mean_absolute_difference_in_changes_between_members_as_percent_of_their_mean_size": 8.2}}}]}